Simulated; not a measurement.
{"series": "A film of wurtzite Al₀.₆₇Sc₀.₃₃N (0001), 8 cation planes thick, at the polar bulk's lattice, between two like electrodes, polarised upwards, with one added H atom in the top electrode", "what_changes": "both electrodes", "about": "These values are gathered from the members' own records, and the series may have further members that aren't given here. A pair of members is compared in the methods that have both. The methods disagree on it if two put it in opposite orders, each by more than any stated margin, and it's otherwise too close to tell if one is within that margin. Signs are counted likewise. A percentage is null where the mean size is within the margin. Agreement between methods doesn't show that they're right.", "quantities": [{"quantity": "the energy to make the defect, in eV, against half of H₂", "methods_and_checks": ["Each is a shorted, periodic stack at 0 K, relaxed in r²SCAN+rVV10 in VASP from one domain, with interfaces that the learned potential PET-MAD proposed. The other methods are single points on that structure. The electrodes are strained onto the film, by amounts and in cells that can differ between members. An alloy is one ordered arrangement. A stack with an electrode of pure Fe, Co or Ni has collinear spin, and any other has no spin, even if it's magnetic. A defect can trade electrons with the electrodes, and a charged one is then a sheet of charge, which can cost more than a dilute one would. These energies have no measured values to be checked against. Faces of nearly the same energy can have very different barriers, and the search can miss a lower one. Between HfO₂, Hf₀.₅Zr₀.₅O₂ and ZrO₂ on one electrode, beyond the usual shift between those films, 30% of the barriers differed by over 0.25 eV (14% of their mean), and the worst by 2.5 eV, which can reverse the change on switching. So such a difference may come from the face that was found, and not from the film or electrode."], "members": [{"member": "Pt(111)", "note": "There is one in 55 Å², and the atom is 21.2 Å above the bottom cation plane. Its cell has 55 Å², with an electrode strained by up to 2%.", "r²SCAN+rVV10": 0.1, "PBEsol": -0.02, "LDA": -0.22, "RPBE": 0.42}, {"member": "Ti-ended TiN(111)", "note": "There is one in 55 Å², and the atom is 21.9 Å above the bottom cation plane. Its cell has 55 Å², with an electrode strained by up to 6%.", "r²SCAN+rVV10": 2.8, "PBEsol": 2.54, "LDA": 2.36, "RPBE": 2.93}], "agreement": {"margin": 0.05, "all methods": {"on_each_member's_sign": {"agree": 1, "disagree": 1}, "on_each_pair's_order": {"agree": 1, "disagree": 0}}, "PBEsol against r²SCAN+rVV10": {"on_each_member's_sign": {"agree": 1, "disagree": 0, "too_close_to_tell": 1}, "on_each_pair's_order": {"agree": 1, "disagree": 0}, "mean_difference": -0.19, "mean_absolute_difference_as_percent_of_the_mean_size": 13.1, "mean_absolute_difference_in_changes_between_members_as_percent_of_their_mean_size": 5.2}, "LDA against r²SCAN+rVV10": {"on_each_member's_sign": {"agree": 1, "disagree": 1}, "on_each_pair's_order": {"agree": 1, "disagree": 0}, "mean_difference": -0.38, "mean_absolute_difference_as_percent_of_the_mean_size": 26.2, "mean_absolute_difference_in_changes_between_members_as_percent_of_their_mean_size": 4.4}, "RPBE against r²SCAN+rVV10": {"on_each_member's_sign": {"agree": 2, "disagree": 0}, "on_each_pair's_order": {"agree": 1, "disagree": 0}, "mean_difference": 0.225, "mean_absolute_difference_as_percent_of_the_mean_size": 15.5, "mean_absolute_difference_in_changes_between_members_as_percent_of_their_mean_size": 7.0}}}]}